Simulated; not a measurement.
{"series": "NH₂ replaced by Br, on AlN(10-10), with one NH₂ on each top Al and one H on each top N", "what_changes": "the coverage", "about": "These values are gathered from the members' own records, and the series may have further members that aren't given here. A pair of members is compared in the methods that have both. The methods disagree on it if two put it in opposite orders, each by more than any stated margin, and it's otherwise too close to tell if one is within that margin. Signs are counted likewise. A percentage is null where the mean size is within the margin. Agreement between methods doesn't show that they're right.", "quantities": [{"quantity": "the mean energy of NH₂(surface) + HBr(g) → Br(surface) + NH₃(g), in eV", "methods_and_checks": ["r²SCAN+rVV10, on the lowest structures that a search on learned potentials and DFT's relaxations found. A mean or a change counts from the starting surface. RPBE, rev-vdW-DF2 and HSE06 are single points on the r²SCAN+rVV10 structures and lattice, and of those only rev-vdW-DF2 has dispersion. The cell keeps the untreated lattice, so a modified layer can be strained. Energies have no zero-point, thermal or spin–orbit terms, and none is a barrier. These values haven't been checked against measurements."], "members": [{"member": "1.1 per nm², or 1/6 for each (1×1) cell of the unreconstructed face", "note": "The added atoms lie on the surface, and break none of its back bonds.", "r²SCAN+rVV10": -0.97, "RPBE": -0.86, "rev-vdW-DF2": -0.9, "HSE06": -0.96}, {"member": "2.2 per nm², or 1/3 for each (1×1) cell of the unreconstructed face", "note": "The added atoms lie on the surface, and break none of its back bonds.", "r²SCAN+rVV10": -0.94, "RPBE": -0.83, "rev-vdW-DF2": -0.88, "HSE06": -0.93}, {"member": "4.3 per nm², or 2/3 for each (1×1) cell of the unreconstructed face", "note": "The added atoms lie on the surface, and break none of its back bonds. Formed, and still on the surface: 2 NH₃ (2 bonded to an atom of the surface).", "r²SCAN+rVV10": -0.86, "RPBE": -0.78, "rev-vdW-DF2": -0.81, "HSE06": -0.85}, {"member": "6.5 per nm², or 1 for each (1×1) cell of the unreconstructed face", "note": "The added atoms lie on the surface, and break none of its back bonds.", "r²SCAN+rVV10": -0.62, "RPBE": -0.52, "rev-vdW-DF2": -0.57, "HSE06": -0.6}], "agreement": {"margin": 0.03, "all methods": {"on_each_member's_sign": {"agree": 4, "disagree": 0}, "on_each_pair's_order": {"agree": 5, "disagree": 0, "too_close_to_tell": 1}}, "RPBE against r²SCAN+rVV10": {"on_each_member's_sign": {"agree": 4, "disagree": 0}, "on_each_pair's_order": {"agree": 5, "disagree": 0, "too_close_to_tell": 1}, "mean_difference": 0.1, "mean_absolute_difference_as_percent_of_the_mean_size": 11.8, "mean_absolute_difference_in_changes_between_members_as_percent_of_their_mean_size": 8.8}, "rev-vdW-DF2 against r²SCAN+rVV10": {"on_each_member's_sign": {"agree": 4, "disagree": 0}, "on_each_pair's_order": {"agree": 5, "disagree": 0, "too_close_to_tell": 1}, "mean_difference": 0.0575, "mean_absolute_difference_as_percent_of_the_mean_size": 6.8, "mean_absolute_difference_in_changes_between_members_as_percent_of_their_mean_size": 6.2}, "HSE06 against r²SCAN+rVV10": {"on_each_member's_sign": {"agree": 4, "disagree": 0}, "on_each_pair's_order": {"agree": 5, "disagree": 0, "too_close_to_tell": 1}, "mean_difference": 0.0125, "mean_absolute_difference_as_percent_of_the_mean_size": 1.5, "mean_absolute_difference_in_changes_between_members_as_percent_of_their_mean_size": 2.7}}}, {"quantity": "the rise of the vacuum level over the slab's inside, in eV", "methods_and_checks": ["r²SCAN+rVV10, on the lowest structures that a search on learned potentials and DFT's relaxations found. A mean or a change counts from the starting surface. RPBE, rev-vdW-DF2 and HSE06 are single points on the r²SCAN+rVV10 structures and lattice, and of those only rev-vdW-DF2 has dispersion. The cell keeps the untreated lattice, so a modified layer can be strained. Energies have no zero-point, thermal or spin–orbit terms, and none is a barrier. These values haven't been checked against measurements."], "members": [{"member": "1.1 per nm², or 1/6 for each (1×1) cell of the unreconstructed face", "r²SCAN+rVV10": 0.5, "RPBE": 0.48, "rev-vdW-DF2": 0.48, "HSE06": 0.51}, {"member": "2.2 per nm², or 1/3 for each (1×1) cell of the unreconstructed face", "r²SCAN+rVV10": 0.96, "RPBE": 0.92, "rev-vdW-DF2": 0.91, "HSE06": 0.97}, {"member": "4.3 per nm², or 2/3 for each (1×1) cell of the unreconstructed face", "r²SCAN+rVV10": 0.81, "RPBE": 0.75, "rev-vdW-DF2": 0.78, "HSE06": 0.81}, {"member": "6.5 per nm², or 1 for each (1×1) cell of the unreconstructed face", "r²SCAN+rVV10": 2.34, "RPBE": 2.21, "rev-vdW-DF2": 2.21, "HSE06": 2.36}], "agreement": {"margin": 0.03, "all methods": {"on_each_member's_sign": {"agree": 4, "disagree": 0}, "on_each_pair's_order": {"agree": 6, "disagree": 0}}, "RPBE against r²SCAN+rVV10": {"on_each_member's_sign": {"agree": 4, "disagree": 0}, "on_each_pair's_order": {"agree": 6, "disagree": 0}, "mean_difference": -0.0625, "mean_absolute_difference_as_percent_of_the_mean_size": 5.4, "mean_absolute_difference_in_changes_between_members_as_percent_of_their_mean_size": 6.2}, "rev-vdW-DF2 against r²SCAN+rVV10": {"on_each_member's_sign": {"agree": 4, "disagree": 0}, "on_each_pair's_order": {"agree": 6, "disagree": 0}, "mean_difference": -0.0575, "mean_absolute_difference_as_percent_of_the_mean_size": 5.0, "mean_absolute_difference_in_changes_between_members_as_percent_of_their_mean_size": 6.2}, "HSE06 against r²SCAN+rVV10": {"on_each_member's_sign": {"agree": 4, "disagree": 0}, "on_each_pair's_order": {"agree": 6, "disagree": 0}, "mean_difference": 0.01, "mean_absolute_difference_as_percent_of_the_mean_size": 0.9, "mean_absolute_difference_in_changes_between_members_as_percent_of_their_mean_size": 1.1}}}, {"quantity": "the mean energy of NH₂(surface) + HBr(g) → Br(surface) + NH₃(g), with the RPA, in eV", "methods_and_checks": ["r²SCAN+rVV10, as for the other mean energy. The RPA is exact exchange and the random-phase approximation's correlation on PBEsol's orbitals, in the DFT code, as single points without spin on the r²SCAN+rVV10 structures, and rSE adds renormalised single excitations. The slabs have one shifted k-point, or 2×2 where that needed a large correction, and 10 Å or more of vacuum, and the response a cutoff of 200 eV, with the DFT code's own corrections for the mesh and that cutoff. A 2×2 mesh moved three such energies by at most 2%, and six with large corrections by 1 to 22% (about 0.02 eV at most). 400 eV moved three on Si(100) by about 1%. These values haven't been checked against measurements."], "members": [{"member": "1.1 per nm², or 1/6 for each (1×1) cell of the unreconstructed face", "r²SCAN+rVV10": -0.97, "RPA": -0.96, "RPA+rSE": -0.95}, {"member": "2.2 per nm², or 1/3 for each (1×1) cell of the unreconstructed face", "r²SCAN+rVV10": -0.94, "RPA": -0.92, "RPA+rSE": -0.92}, {"member": "4.3 per nm², or 2/3 for each (1×1) cell of the unreconstructed face", "r²SCAN+rVV10": -0.86, "RPA": -0.87, "RPA+rSE": -0.86}, {"member": "6.5 per nm², or 1 for each (1×1) cell of the unreconstructed face", "r²SCAN+rVV10": -0.62, "RPA": -0.64, "RPA+rSE": -0.63}], "agreement": {"margin": 0.03, "all methods": {"on_each_member's_sign": {"agree": 4, "disagree": 0}, "on_each_pair's_order": {"agree": 5, "disagree": 0, "too_close_to_tell": 1}}, "RPA against r²SCAN+rVV10": {"on_each_member's_sign": {"agree": 4, "disagree": 0}, "on_each_pair's_order": {"agree": 5, "disagree": 0, "too_close_to_tell": 1}, "mean_difference": 0.0, "mean_absolute_difference_as_percent_of_the_mean_size": 1.8, "mean_absolute_difference_in_changes_between_members_as_percent_of_their_mean_size": 12.4}, "RPA+rSE against r²SCAN+rVV10": {"on_each_member's_sign": {"agree": 4, "disagree": 0}, "on_each_pair's_order": {"agree": 5, "disagree": 0, "too_close_to_tell": 1}, "mean_difference": 0.0075, "mean_absolute_difference_as_percent_of_the_mean_size": 1.5, "mean_absolute_difference_in_changes_between_members_as_percent_of_their_mean_size": 9.7}}}, {"quantity": "the energy to take off AlBr₃(g), in eV", "methods_and_checks": ["r²SCAN+rVV10. Each value is one local removal from the lowest structure that a search found, with ligands from within 5 Å. What stays behind was only relaxed, so a value is an upper bound, and can jump by several eV between members with the atom that was within reach and how well its hole heals. All the methods share those structures, so their agreement doesn't make such a jump a trend in etching. None has been checked against a measurement. RPBE, rev-vdW-DF2 and HSE06 are single points on the r²SCAN+rVV10 structures and lattice, and of those only rev-vdW-DF2 has dispersion. The cell keeps the untreated lattice, so a modified layer can be strained. Energies have no zero-point, thermal or spin–orbit terms, and none is a barrier."], "members": [{"member": "4.3 per nm², or 2/3 for each (1×1) cell of the unreconstructed face", "note": "Bonds cut: 4 Al–N and 3 Al–Br. It had none of its 3 ligands, and took 3 from other atoms.", "r²SCAN+rVV10": 10.3, "RPBE": 7.7, "rev-vdW-DF2": 9.55, "HSE06": 9.44}, {"member": "6.5 per nm², or 1 for each (1×1) cell of the unreconstructed face", "note": "Bonds cut: 2 Al–Br and 3 Al–N. It had 1 of its 3 ligands, and took 2 from other atoms.", "r²SCAN+rVV10": 4.64, "RPBE": 2.14, "rev-vdW-DF2": 4.18, "HSE06": 3.68}], "agreement": {"margin": 0.03, "all methods": {"on_each_member's_sign": {"agree": 2, "disagree": 0}, "on_each_pair's_order": {"agree": 1, "disagree": 0}}, "RPBE against r²SCAN+rVV10": {"on_each_member's_sign": {"agree": 2, "disagree": 0}, "on_each_pair's_order": {"agree": 1, "disagree": 0}, "mean_difference": -2.55, "mean_absolute_difference_as_percent_of_the_mean_size": 34.1, "mean_absolute_difference_in_changes_between_members_as_percent_of_their_mean_size": 1.8}, "rev-vdW-DF2 against r²SCAN+rVV10": {"on_each_member's_sign": {"agree": 2, "disagree": 0}, "on_each_pair's_order": {"agree": 1, "disagree": 0}, "mean_difference": -0.605, "mean_absolute_difference_as_percent_of_the_mean_size": 8.1, "mean_absolute_difference_in_changes_between_members_as_percent_of_their_mean_size": 5.1}, "HSE06 against r²SCAN+rVV10": {"on_each_member's_sign": {"agree": 2, "disagree": 0}, "on_each_pair's_order": {"agree": 1, "disagree": 0}, "mean_difference": -0.91, "mean_absolute_difference_as_percent_of_the_mean_size": 12.2, "mean_absolute_difference_in_changes_between_members_as_percent_of_their_mean_size": 1.8}}}]}